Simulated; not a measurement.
{"material": "Fm-3m NiSi₂(111) on P6₃/mmc BaAgSb(0001)", "family": "metals on semiconductors and insulators", "design": {"substrate": "BaAgSb", "film": "NiSi2", "fit": 1}, "method": "One abrupt interface between two stoichiometric slabs in vacuum, at 0 K, with the film strained to the substrate. Each crystal was relaxed beforehand in r²SCAN+rVV10 in VASP. The learned potential PET-MAD ranked its faces and endings, and with D3 chose the arrangement, and but for a ferromagnet set the film's thinning and inner displacements and each slab's far face, which DFT holds as they are. r²SCAN+rVV10 in our DFT code (PAW, 480 eV, dipole correction) relaxed up to 6 Å on each side of the interface, and the same atoms of each slab alone, for up to three pairs of endings. The values are those of the pair with the highest work of separation less what its two cuts cost in the potential. Band edges are those of the unstrained bulk crystals in HSE06, plus any spin–orbit shift from r²SCAN in VASP, lined up by the atoms' potentials in each slab's middle, and followed to the interface along any field there.", "check_against_measurements": {"summary": "The barriers were compared with published measurements on 249 pairs, whatever face was measured and with a pair's two barriers related by its measured gap, and were 0.45 eV off for electrons and 0.53 for holes (root mean square), with the largest misses on wide gaps. Their differences between two substrates under one metal beat predicting none, though for electrons only narrowly without the gaps of over 5 eV, but those between two metals on one substrate didn't: they were 0.44 eV off against 0.38, though 70% of those measured at 0.2 eV or more had the right sign. The works were compared with those of 62 pairs, mostly from liquid drops on ceramics or glass and then raised by 28% (the median by which the solid metals' calculated surface energies exceed their liquids' measured surface tensions), and were 0.76 J/m² too high on average, most of all on nitrides, SiC and diamond, and their differences were worse than predicting none (1.04 against 0.54 J/m²). The dipole is unchecked. Where two metals' barriers were calculated to differ by 0.65 eV or more, the measured difference was typically a third of that, so a ranking of metals is the calculation's, and may not hold in real contacts. The 25 electron barriers that were calculated at 0.6 eV or less, with 1.5 eV or more for holes, were 0.5 eV too low on average. About a fifth of the library was added after this comparison: most of its magnets, ordered alloys and semimetals, every crystal of over 24 atoms, and those with Pr, Nd or a noble gas. Eleven electron barriers with those metals, seven of them Cr's, were then 0.77 eV off, or 0.43 without Cr on BN, which was 2.2 eV too low. Three more were stopped unfinished.", "properties": {"electron barrier": {"bar": "missed, with an error in a change of substrate of 0.63 eV, against a bar of 0.40 and 1.31 for predicting no change", "least_change_taken_as_resolved": "0.65 eV"}, "hole barrier": {"bar": "missed, with an error in a change of substrate of 0.80 eV, against a bar of 0.40 and 1.71 for predicting no change", "least_change_taken_as_resolved": "0.8 eV"}}, "failed": {"a barrier's change between two metals on one substrate": "an error of 0.44 eV, against a bar of 0.40 and 0.38 for predicting no change", "work of separation": "an error in a change of 1.04 J/m², against a bar of 0.45 and 0.54 for predicting no change"}}, "known_limit": "Against measurements of liquid metals on crystals with a gap, this method's works of separation did worse than predicting no change. They are those of ideal, clean faces, and can be many times the measured ones, above all on diamond, SiC and nitrides.", "warnings": ["BaAgSb's bare levels, and so the dipole, are those of its partly filled plane, and may be far from a real surface's.", "Nothing tests whether the two crystals would react, or whether this interface could be grown. Other faces, endings or oxygen contents can give very different values."], "caution": "Some of these results are doubtful; see the notes after them.", "substrate": {"formula": "BaAgSb", "space_group": "P6_3/mmc", "lattice_lengths_A": [4.844, 4.844, 9.208], "face": "(0001)", "cells_in_the_ending": 2, "outer_planes_before_relaxing": "Ba, Ag₂Sb₂ at 2.3 Å", "hse06_gap_eV": 0.35, "spin_orbit_coupling_included": true, "bare_ionisation_energy_eV": 1.1, "bare_electron_affinity_eV": 0.75}, "film": {"formula": "NiSi2", "space_group": "Fm-3m", "lattice_lengths_A": [5.375, 5.375, 5.375], "face": "(111)", "cells_in_the_ending": 1, "outer_planes_before_relaxing": "Si, Ni at 0.8 Å, Si at 1.6 Å", "bare_work_function_eV": 4.44}, "fit": "7 cells of NiSi₂(111) on 4 of BaAgSb(0001), with [12-3] along [11-20], in 81.3 Å² and 144 atoms; the film is strained by −3.6% and −3.6% in the plane and +3.2% along its normal", "values": {"electron_barrier_eV": 0.83, "hole_barrier_eV": -0.48, "work_of_separation_J_per_m2": 0.77, "shortest_distance_across_A": 3.19, "interface_dipole_eV": 2.86}, "standard_errors": {"electron_barrier_eV": 0.48, "hole_barrier_eV": 0.48}, "definitions": {"electron_barrier_eV": "The substrate's conduction edge less the Fermi level.", "hole_barrier_eV": "The Fermi level less the substrate's valence edge.", "work_of_separation_J_per_m2": "The energy to part the interface into two relaxed slabs, with the film still strained.", "shortest_distance_across_A": "The shortest distance between an atom of the substrate and one of the film.", "interface_dipole_eV": "How far joining raises the film's levels against the substrate's, from where a common vacuum level puts them.", "standard_errors": "Rough allowances for tied endings, a field in a slab or charge in r²SCAN's bands. They aren't statistical, and leave out the method's own error."}, "search": ["the learned potential PET-MAD, with D3's dispersion, relaxed 32 placings, and has a work of separation of 0.90 J/m² for this one", "BaAgSb(0001) is made neutral by a partly filled outer plane, and ends, before relaxing and in 2 cells of its face, in Ba, Ag₂Sb₂ at 2.3 Å", "NiSi₂ ends, before relaxing and in one cell of its face, in Si, Ni at 0.8 Å, Si at 1.6 Å"], "other_endings": [], "bonding": "shortest distance across 3.19 Å (Si–Ba, the film's atom first); contacts within 1.17 times their covalent radii and 0.7 Å of both atoms' shortest: Si–Ba 7.4 per nm² at 3.19–3.54 Å, Ni–Ba 2.5 per nm² at 3.58–3.90 Å", "structure": {"cell_A": [[-9.688, 0.0, 0.0], [4.844, -8.39, 0.0], [0.0, 0.0, 50.4]], "symbols": "Ba Ag Sb Ag Sb Ba Ba Ag Sb Ag Sb Ba Ba Ag Sb Ag Sb Ba Ba Ag Sb Ag Sb Ba Ba Ag Sb Ag Sb Ba Ba Ag Sb Ag Sb Ba Ba Ag Sb Ag Sb Ba Ba Ag Sb Ag Sb Ba Ba Ag Sb Ag Sb Ba Ba Ag Sb Ag Sb Ba Si Ni Si Si Ni Si Si Ni Si Si Ni Si Si Ni Si Si Ni Si Si Ni Si Si Ni Si Si Ni Si Si Ni Si Si Ni Si Si Ni Si Si Ni Si Si Ni Si Si Ni Si Si Ni Si Si Ni Si Si Ni Si Si Ni Si Si Ni Si Si Ni Si Si Ni Si Si Ni Si Si Ni Si Si Ni Si Si Ni Si Si Ni Si Si Ni Si", "substrate_atoms": 60, "positions_from_the_learned_potential_A": [[2.3, -4.26, 7.09], [-0.05, -2.82, 9.16], [-2.41, -1.39, 9.12], [-2.36, -6.95, 8.92], [-4.84, -5.59, 8.88], [-7.24, -4.18, 11.34], [-2.45, -4.21, 11.28], [-2.42, -1.4, 13.62], [-0.0, -2.8, 13.62], [-4.84, -5.59, 13.62], [-2.42, -6.99, 13.62], [2.42, -4.2, 15.93], [-2.42, -4.2, 15.93], [-0.0, -2.8, 18.23], [-2.42, -1.4, 18.23], [-2.42, -6.99, 18.23], [-4.84, -5.59, 18.23], [2.42, -4.2, 20.53], [-2.42, -4.2, 20.53], [-2.42, -1.4, 22.83], [-0.0, -2.8, 22.83], [-4.84, -5.59, 22.83], [-2.42, -6.99, 22.83], [2.41, -4.23, 25.24], [-2.41, -4.18, 25.19], [0.02, -2.77, 27.53], [-2.45, -1.4, 27.45], [-2.47, -7.0, 27.38], [-4.83, -5.6, 27.43], [-2.34, -4.21, 29.69], [-0.12, -0.07, 7.09], [2.38, -7.02, 9.16], [0.01, -5.59, 9.12], [-4.78, -2.76, 8.92], [-7.26, -1.4, 8.88], [-4.82, -8.38, 11.34], [-4.87, -0.01, 11.28], [-0.0, -5.59, 13.62], [2.42, -6.99, 13.62], [-7.27, -1.4, 13.62], [-4.84, -2.8, 13.62], [0.0, 0.0, 15.93], [-4.84, 0.0, 15.93], [2.42, -6.99, 18.23], [-0.0, -5.59, 18.23], [-4.84, -2.8, 18.23], [-7.27, -1.4, 18.23], [0.0, 0.0, 20.53], [-4.84, 0.0, 20.53], [-0.0, -5.59, 22.83], [2.42, -6.99, 22.83], [-7.27, -1.4, 22.83], [-4.84, -2.8, 22.83], [-0.04, -0.01, 25.24], [0.02, -8.39, 25.18], [2.47, -6.98, 27.59], [0.0, -5.6, 27.41], [-4.88, -2.83, 27.43], [-7.28, -1.41, 27.29], [-5.06, -0.01, 29.58], [-4.87, -1.84, 43.31], [-6.26, -3.44, 42.49], [-4.18, -3.84, 41.7], [-6.26, -3.44, 40.19], [-4.18, -3.84, 39.33], [-4.87, -1.85, 38.5], [-4.18, -3.85, 37.0], [-4.88, -1.85, 36.19], [-6.27, -3.44, 35.35], [-4.88, -1.86, 33.83], [-6.3, -3.43, 33.06], [-4.25, -3.82, 32.24], [-2.1, -4.24, 43.31], [-3.49, -5.84, 42.49], [-1.41, -6.24, 41.7], [-3.49, -5.84, 40.19], [-1.41, -6.24, 39.33], [-2.1, -4.24, 38.5], [-1.41, -6.24, 37.0], [-2.11, -4.25, 36.19], [-3.49, -5.84, 35.33], [-2.1, -4.26, 33.8], [-3.49, -5.83, 33.03], [-1.41, -6.28, 32.17], [-1.41, -0.64, 43.31], [-2.8, -2.24, 42.49], [-0.72, -2.64, 41.7], [-2.8, -2.25, 40.19], [-0.72, -2.65, 39.33], [-1.41, -0.65, 38.5], [-0.73, -2.64, 37.0], [-1.42, -0.65, 36.18], [-2.8, -2.25, 35.35], [-1.41, -0.64, 33.81], [-2.79, -2.27, 33.07], [-0.7, -2.61, 32.18], [0.67, -6.64, 43.31], [-0.72, -8.24, 42.49], [-3.49, -0.25, 41.7], [-0.72, -8.24, 40.19], [-3.49, -0.25, 39.33], [0.66, -6.64, 38.5], [-3.49, -0.25, 37.0], [0.66, -6.64, 36.19], [-0.72, -8.24, 35.36], [0.66, -6.63, 33.81], [-0.71, -8.25, 33.09], [-3.45, -0.26, 32.3], [1.36, -3.04, 43.31], [-0.03, -4.64, 42.49], [2.05, -5.04, 41.7], [-0.03, -4.64, 40.19], [2.05, -5.04, 39.33], [1.36, -3.05, 38.5], [2.04, -5.04, 37.0], [1.34, -3.04, 36.18], [-0.03, -4.64, 35.33], [1.33, -3.02, 33.8], [-0.03, -4.64, 33.02], [2.04, -5.04, 32.21], [-2.79, -7.84, 43.31], [-9.02, -1.05, 42.49], [-6.95, -1.44, 41.7], [-9.03, -1.05, 40.19], [-6.95, -1.45, 39.33], [-2.8, -7.84, 38.5], [-6.96, -1.45, 37.0], [-2.8, -7.84, 36.19], [-9.03, -1.04, 35.33], [-2.8, -7.83, 33.8], [-9.03, -1.02, 33.03], [-6.96, -1.44, 32.19], [-5.56, -5.44, 43.31], [2.74, -7.04, 42.49], [-4.87, -7.44, 41.7], [2.74, -7.04, 40.19], [-4.87, -7.44, 39.33], [-5.56, -5.44, 38.5], [-4.88, -7.44, 37.0], [-5.56, -5.44, 36.19], [2.74, -7.03, 35.34], [-5.57, -5.43, 33.81], [2.76, -7.02, 33.05], [-4.87, -7.42, 32.17]], "relaxed_positions_A": [[2.3, -4.26, 7.09], [-0.05, -2.82, 9.16], [-2.41, -1.39, 9.12], [-2.36, -6.95, 8.92], [-4.84, -5.59, 8.88], [-7.24, -4.18, 11.34], [-2.45, -4.21, 11.28], [-2.42, -1.4, 13.62], [0.0, -2.8, 13.62], [-4.84, -5.59, 13.62], [-2.42, -6.99, 13.62], [2.42, -4.2, 15.93], [-2.42, -4.2, 15.93], [0.0, -2.8, 18.23], [-2.42, -1.4, 18.23], [-2.42, -6.99, 18.23], [-4.84, -5.59, 18.23], [2.42, -4.2, 20.53], [-2.42, -4.2, 20.53], [-2.42, -1.4, 22.83], [0.0, -2.8, 22.83], [-4.84, -5.59, 22.83], [-2.42, -6.99, 22.83], [2.42, -4.22, 25.21], [-2.41, -4.19, 25.17], [-0.01, -2.76, 27.54], [-2.43, -1.4, 27.49], [-2.48, -7.0, 27.4], [-4.83, -5.6, 27.49], [-2.32, -4.22, 29.7], [-0.12, -0.07, 7.09], [2.38, -7.02, 9.16], [0.01, -5.59, 9.12], [-4.78, -2.76, 8.92], [-7.26, -1.4, 8.88], [-4.82, -8.38, 11.34], [-4.87, -0.01, 11.28], [0.0, -5.59, 13.62], [2.42, -6.99, 13.62], [-7.27, -1.4, 13.62], [-4.84, -2.8, 13.62], [0.0, 0.0, 15.93], [-4.84, 0.0, 15.93], [2.42, -6.99, 18.23], [0.0, -5.59, 18.23], [-4.84, -2.8, 18.23], [-7.27, -1.4, 18.23], [0.0, 0.0, 20.53], [-4.84, 0.0, 20.53], [0.0, -5.59, 22.83], [2.42, -6.99, 22.83], [-7.27, -1.4, 22.83], [-4.84, -2.8, 22.83], [-0.03, 0.0, 25.22], [0.02, -8.4, 25.15], [2.43, -6.96, 27.61], [0.01, -5.6, 27.43], [-4.9, -2.82, 27.46], [-7.28, -1.42, 27.35], [-5.07, -0.03, 29.56], [-4.87, -1.84, 43.33], [-6.26, -3.44, 42.52], [-4.18, -3.84, 41.73], [-6.26, -3.44, 40.21], [-4.18, -3.84, 39.35], [-4.87, -1.84, 38.52], [-4.18, -3.84, 37.02], [-4.87, -1.85, 36.21], [-6.27, -3.44, 35.35], [-4.88, -1.86, 33.83], [-6.29, -3.44, 33.08], [-4.24, -3.83, 32.25], [-2.1, -4.24, 43.33], [-3.49, -5.83, 42.52], [-1.41, -6.23, 41.73], [-3.49, -5.84, 40.21], [-1.41, -6.24, 39.35], [-2.1, -4.24, 38.52], [-1.41, -6.24, 37.02], [-2.1, -4.25, 36.2], [-3.48, -5.84, 35.32], [-2.1, -4.25, 33.8], [-3.49, -5.83, 33.05], [-1.39, -6.3, 32.15], [-1.41, -0.64, 43.33], [-2.8, -2.24, 42.52], [-0.72, -2.64, 41.73], [-2.8, -2.24, 40.21], [-0.72, -2.64, 39.35], [-1.41, -0.64, 38.52], [-0.73, -2.64, 37.02], [-1.42, -0.64, 36.2], [-2.79, -2.25, 35.35], [-1.41, -0.65, 33.82], [-2.78, -2.26, 33.09], [-0.7, -2.62, 32.19], [0.66, -6.63, 43.33], [-0.72, -8.23, 42.52], [-3.49, -0.24, 41.73], [-0.72, -8.23, 40.21], [-3.49, -0.24, 39.35], [0.66, -6.64, 38.52], [-3.49, -0.24, 37.02], [0.67, -6.63, 36.2], [-0.71, -8.24, 35.35], [0.66, -6.63, 33.8], [-0.7, -8.26, 33.1], [-3.44, -0.26, 32.29], [1.36, -3.04, 43.33], [-0.03, -4.64, 42.52], [2.05, -5.04, 41.73], [-0.03, -4.64, 40.21], [2.05, -5.04, 39.35], [1.36, -3.04, 38.52], [2.04, -5.03, 37.02], [1.35, -3.03, 36.2], [-0.02, -4.64, 35.32], [1.32, -3.03, 33.8], [-0.03, -4.65, 33.04], [2.05, -5.04, 32.22], [-2.8, -7.83, 43.33], [-9.02, -1.04, 42.52], [-6.95, -1.44, 41.73], [-9.03, -1.04, 40.21], [-6.95, -1.44, 39.35], [-2.8, -7.84, 38.52], [-6.95, -1.44, 37.02], [-2.79, -7.83, 36.2], [-9.02, -1.03, 35.33], [-2.79, -7.83, 33.8], [-9.03, -1.02, 33.06], [-6.95, -1.44, 32.19], [-5.56, -5.43, 43.33], [2.74, -7.03, 42.52], [-4.87, -7.43, 41.73], [2.74, -7.04, 40.21], [-4.87, -7.44, 39.35], [-5.56, -5.44, 38.52], [-4.88, -7.43, 37.02], [-5.56, -5.43, 36.2], [2.75, -7.03, 35.34], [-5.56, -5.43, 33.82], [2.76, -7.02, 33.07], [-4.86, -7.42, 32.22]], "largest_force_eV_per_A": 0.011}, "notes_on_the_results": {"warnings": ["The Fermi level has reached r²SCAN's own valence band, whose carriers hold it back, so the barriers are less sure. The edges are read just behind the relaxed atoms.", "A negative barrier's size isn't reliable, since the edges were corrected after the charge had settled, and the k-mesh misses the band's extremum. It means that there is little or no barrier, and that the other is about the gap."]}, "run_times": ["structure search with the learned potential PET-MAD and D3 (144 atoms): 315 s on 16 vCPUs (AMD EPYC).", "r²SCAN+rVV10 potentials and edges of a bulk crystal in our DFT code (6 atoms): 6 s on 16 vCPUs (AMD EPYC).", "HSE06 band edges of a bulk crystal in our DFT code (6 atoms): 11 s on 16 vCPUs (AMD EPYC).", "r²SCAN+rVV10 relaxation of a slab in our DFT code, 3 runs (60 to 144 atoms): 59 to 257 s each on 16 vCPUs (AMD EPYC).", "r²SCAN+rVV10 single point of a slab in our DFT code, 2 runs (84 to 144 atoms): 65 to 404 s each on 16 vCPUs (AMD EPYC).", "r²SCAN+rVV10 single point of a slab in our DFT code (60 atoms): 491 s on 16 vCPUs (Intel Xeon)."]}